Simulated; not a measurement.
{"title": "Ordered monolayers of R–NH₂ (R = dodecyl) on bare θ-TaN(0001), ending in Ta", "method": "Plane-wave PAW DFT in VASP 6.6.1, at 0 K with no vibrations. rev-vdW-DF2 relaxed the structures, and r²SCAN+rVV10, optB88-vdW and BEEF-vdW are single points on those. The three vdW-DFs use VASP's recommended PAW datasets at 500 eV, and r²SCAN+rVV10 harder ones at 600 eV. The single points have real-space projectors, a dipole correction and on a metal a finer mesh of k-points than the relaxations. Smearing is Gaussian, of 0.15 eV on a metal and otherwise 0.03, and energies are extrapolated to none. At each density, rigid molecules with extended chains were packed from random starts, the learned potential PET-MAD-S with D3 relaxed and varied the best of those, and DFT relaxed the lowest few. The free molecule is the lowest of up to four conformers, with its chain extended.", "known_errors": "This kind of calculation missed our marks against measured monolayers, each of which was compared at its measured density, or else at the one with the lowest energy per molecule. For 33 layers the change of work function was off by 0.5 to 0.6 eV (69 to 87%, by the functional), mostly too negative, which is about as poor as guessing one value. Only 8 of those were measured from a clean face, and there rev-vdW-DF2 was off by 0.4 eV (56%). The tilts of 22 were off by 23° (109%), mostly too large. The thicknesses of 13 were off by 18%, and the densities of 18 by 19%, both mostly too small. The energies are unchecked. A second, harder search of 55 random layers found a packing over 0.1 eV lower for 3 of them, by up to 0.3 eV (16%). It moved their changes of work function, which depend strongly on the packing, by about 0.14 eV (12%) on average, and by up to 1.6 eV. Finer k-points moved 16 layers' energies by at most 0.02 eV (0.3% on average). The layer is a perfect crystal with at most three molecules in its cell, on a flat face. So small a cell can space the heads unevenly, which overstates a layer's crowding. A real layer has disordered chains, domains and pinholes, and may rebuild the face, as thiolates do on Cu, Ag and Au by binding adatoms. The search started from the stated form of the head, with acidic protons free to move, so another form may be lower. No barrier to forming the layer, or to its falling apart, was calculated. The energies leave out the entropy that a gas loses on binding, and any solvent, so they don't by themselves say which density forms. ", "face": {"name": "bare θ-TaN(0001), ending in Ta", "made": "The slab was cut from the bulk crystal, with 7 atomic layers, and Ta outermost on both sides. The lowest 3 are held at the bulk's places. It keeps the lattice constants of r²SCAN+rVV10, and was relaxed again in each layer's own cell.", "caveat": "θ-TaN has the structure of WC, and isn't the usual hexagonal phase, ε. Barrier films are mostly cubic or amorphous.", "known_error": "The values are for the face as it was prepared, unless a doubt says otherwise."}, "molecule": {"formula": "C₁₂H₂₇N", "smiles": "NCCCCCCCCCCCC", "R": "dodecyl"}, "equation": "R–NH₂ → RNH₂*", "notation": "* marks what is on the face, and a negative energy is downhill from the clean face and the gas. A tilt is from the face's normal, and the thickness runs from the clean face's highest atom to each molecule's highest, both other than H, and is averaged over the cell's molecules. The change of work function is that of the vacuum level over the face, against that under the slab.", "layers": [{"molecules_per_nm²": 5.38, "area_per_molecule_Å²": 18.6, "molecules_in_the_cell": 2, "k_points": "6×9", "energy_per_area_in_rev-vdW-DF2_eV_per_nm²": -10.4, "work_function_of_the_clean_slab_eV": {"rev-vdW-DF2": 5.32, "r²SCAN+rVV10": 5.24, "optB88-vdW": 5.26, "BEEF-vdW": 5.25}, "tilt_of_each_tail_degrees": [28, 24], "thickness_Å": 16.2, "gauche_bonds_within_the_cell's_tails": 0, "each_molecule's_bonds_to_the_face_Å": ["N–Ta 2.33", "N–Ta 2.37"], "packings_relaxed_with_the_potential": 80, "DFT's_other_packings_above_it_eV_per_molecule": [0.02, 0.03]}, {"molecules_per_nm²": 4.48, "area_per_molecule_Å²": 22.3, "molecules_in_the_cell": 1, "k_points": "9×9", "energy_per_area_in_rev-vdW-DF2_eV_per_nm²": -9.2, "work_function_of_the_clean_slab_eV": {"rev-vdW-DF2": 5.32, "r²SCAN+rVV10": 5.25, "optB88-vdW": 5.26, "BEEF-vdW": 5.26}, "tilt_of_each_tail_degrees": [38], "thickness_Å": 14.6, "gauche_bonds_within_the_cell's_tails": 0, "each_molecule's_bonds_to_the_face_Å": ["N–Ta 2.33"], "packings_relaxed_with_the_potential": 56, "DFT's_other_packings_above_it_eV_per_molecule": [0.05, 0.22]}, {"molecules_per_nm²": 3.84, "area_per_molecule_Å²": 26.0, "molecules_in_the_cell": 2, "k_points": "4×8", "energy_per_area_in_rev-vdW-DF2_eV_per_nm²": -8.1, "work_function_of_the_clean_slab_eV": {"rev-vdW-DF2": 5.3, "r²SCAN+rVV10": 5.24, "optB88-vdW": 5.26, "BEEF-vdW": 5.25}, "tilt_of_each_tail_degrees": [49, 49], "thickness_Å": 12.3, "gauche_bonds_within_the_cell's_tails": 0, "each_molecule's_bonds_to_the_face_Å": ["N–Ta 2.33", "N–Ta 2.33"], "packings_relaxed_with_the_potential": 80, "DFT's_other_packings_above_it_eV_per_molecule": [0.12]}], "between_the_densities": {"molecules_per_nm²_with_the_lowest_energy_per_molecule": {"rev-vdW-DF2": 3.84, "r²SCAN+rVV10": 3.84, "optB88-vdW": 3.84, "BEEF-vdW": 4.48}, "one_density_is_within_0.05_eV_of_the_lowest_in_every_method": true, "note": "An added molecule's energy is a small difference between two layers, which magnifies their errors several times."}, "structure_of_one_layer": {"molecules_per_nm²": 4.48, "cell_Å": [[2.537, 4.395, 0.0], [-5.075, 0.0, 0.0], [0.0, 0.0, 48.0]], "atoms_Å": ["Ta -2.54 1.47 1.00 held", "N -1.69 2.93 2.44 held", "Ta -2.54 1.47 3.88 held", "N -1.69 2.93 5.33", "Ta -2.54 1.47 6.78", "N -1.68 2.93 8.20", "Ta -2.53 1.46 9.64", "Ta 0.00 0.00 1.00 held", "N 0.85 1.47 2.44 held", "Ta 0.00 0.00 3.88 held", "N 0.84 1.47 5.33", "Ta -0.00 -0.00 6.78", "N 0.84 1.47 8.20", "Ta 0.00 -0.00 9.64", "Ta 0.00 2.93 1.00 held", "N -1.69 0.00 2.44 held", "Ta 0.00 2.93 3.88 held", "N -1.69 -0.00 5.33", "Ta 0.00 2.93 6.79", "N -1.70 -0.01 8.20", "Ta 0.00 2.93 9.77", "N -0.05 2.80 12.09", "C 1.18 2.64 12.90", "C 0.94 2.09 14.31", "C 2.27 1.77 15.00", "C 2.11 1.07 16.35", "C 3.45 0.71 17.00", "C 3.30 -0.04 18.32", "C 4.64 -0.39 18.97", "C 4.49 -1.14 20.29", "C 5.83 -1.49 20.95", "C 5.69 -2.22 22.28", "C 7.02 -2.57 22.93", "C 6.87 -3.28 24.28", "H -0.60 3.62 12.38", "H -0.65 1.97 12.17", "H 1.84 1.95 12.34", "H 1.70 3.62 12.92", "H 0.34 2.79 14.92", "H 0.35 1.16 14.23", "H 2.88 1.13 14.33", "H 2.85 2.70 15.14", "H 1.52 1.70 17.04", "H 1.52 0.14 16.21", "H 4.03 1.64 17.17", "H 4.05 0.10 16.30", "H 2.72 -0.96 18.16", "H 2.70 0.57 19.03", "H 5.24 -0.99 18.27", "H 5.22 0.54 19.14", "H 3.91 -2.07 20.13", "H 3.89 -0.53 20.99", "H 6.43 -2.10 20.25", "H 6.41 -0.56 21.10", "H 5.10 -3.15 22.13", "H 5.09 -1.60 22.98", "H 7.61 -3.20 22.24", "H 7.61 -1.64 23.06", "H 6.29 -4.21 24.17", "H 7.85 -3.53 24.72", "H 6.33 -2.64 25.00"]}, "run_times": ["rev-vdW-DF2 relaxation of a molecule in VASP, with the learned potential PET-MAD-S choosing the steps, 2 runs (40 atoms): 335 to 375 s each on 32 vCPUs (AMD EPYC).", "single points of a molecule in VASP, in rev-vdW-DF2, optB88-vdW, BEEF-vdW (40 atoms): 439 s on 32 vCPUs (AMD EPYC).", "single points of a molecule in VASP, in r²SCAN+rVV10 (40 atoms): 391 s on 32 vCPUs (AMD EPYC).", "search over packings with the learned potential PET-MAD-S and D3, 2 runs (115 to 129 atoms): 746 to 766 s each on 32 vCPUs (AMD EPYC).", "rev-vdW-DF2 relaxation in VASP, with the learned potential PET-MAD-S choosing the steps, 9 runs (61 to 129 atoms): 1,678 to 11,307 s each on 32 vCPUs (AMD EPYC, Intel Xeon).", "rev-vdW-DF2 relaxation in VASP, with the learned potential PET-MAD-S choosing the steps, 7 runs (21 to 49 atoms): 1,028 to 4,191 s each on 16 vCPUs (AMD EPYC, Intel Xeon).", "single points in VASP, in rev-vdW-DF2, optB88-vdW, BEEF-vdW, 3 runs (61 to 129 atoms): 2,357 to 5,511 s each on 32 vCPUs (AMD EPYC).", "single points in VASP, in r²SCAN+rVV10, 6 runs (21 to 129 atoms): 2,168 to 9,041 s each on 32 vCPUs (AMD EPYC, Intel Xeon).", "single points in VASP, in rev-vdW-DF2, with spin, 3 runs (61 to 129 atoms): 769 to 1,910 s each on 32 vCPUs (AMD EPYC).", "single points in VASP, in rev-vdW-DF2, optB88-vdW, BEEF-vdW, 3 runs (21 to 49 atoms): 1,766 to 5,319 s each on 16 vCPUs (AMD EPYC, Intel Xeon).", "search over packings with the learned potential PET-MAD-S and D3 (61 atoms): 378 s on 16 vCPUs (Intel Xeon)."]}